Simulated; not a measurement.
{"material": "Pm-3m TiTc(110) on P4/nmm CaHI(001)", "family": "metals on semiconductors and insulators", "design": {"substrate": "CaHI", "film": "TiTc", "fit": 1}, "method": "One abrupt interface between two stoichiometric slabs in vacuum, at 0 K, with the film strained to the substrate. Indices are on the axes of each space group's standard setting. Each crystal was relaxed beforehand in r²SCAN+rVV10 in VASP. The learned potential PET-MAD ranked its faces and endings, and with D3 chose the arrangement, and but for magnetic metals and some other magnets set the film's thinning and inner displacements and each slab's far face, which DFT holds as they are. r²SCAN+rVV10 in our DFT code (PAW, 480 eV, dipole correction) relaxed up to 6 Å on each side of the interface, and the same atoms of each slab alone, for up to three pairs of endings. The values are those of the pair with the highest work of separation less the cost of its two cuts, which is the potential's less what the bare slabs gain in DFT. Band edges are those of the unstrained bulk crystals in HSE06, plus any spin–orbit shift from r²SCAN in VASP, lined up by the atoms' potentials in each slab's middle, and followed to the interface along any field there.", "check_against_measurements": {"summary": "The barriers were compared with published measurements on 249 pairs, whatever face was measured and with a pair's two barriers related by its measured gap, and were 0.45 eV off for electrons and 0.53 for holes (root mean square), with the largest misses on wide gaps. Their differences between two substrates under one metal beat predicting none, though for electrons only narrowly without the gaps of over 5 eV, but those between two metals on one substrate didn't: they were 0.44 eV off against 0.38, though 70% of those measured at 0.2 eV or more had the right sign. The works were compared with those of 62 pairs, mostly from liquid drops on ceramics or glass and then raised by 28% (the median by which the solid metals' calculated surface energies exceed their liquids' measured surface tensions), and were 0.76 J/m² too high on average, most of all on nitrides, SiC and diamond, and their differences were worse than predicting none (1.04 against 0.54 J/m²). The dipole is unchecked. Where two metals' barriers were calculated to differ by 0.65 eV or more, the measured difference was typically a third of that, so a ranking of metals is the calculation's, and may not hold in real contacts. The 25 electron barriers that were calculated at 0.6 eV or less, with 1.5 eV or more for holes, were 0.5 eV too low on average. About a fifth of the library was added after this comparison: most of its magnets, ordered alloys and semimetals, every crystal of over 24 atoms, and those with Pr, Nd or a noble gas. Eleven electron barriers with those metals, seven of them Cr's, were then 0.77 eV off, or 0.43 without Cr on BN, which was 2.2 eV too low. Three more were stopped unfinished.", "properties": {"electron barrier": {"bar": "missed, with an error in a change of substrate of 0.63 eV, against a bar of 0.40 and 1.31 for predicting no change", "least_change_taken_as_resolved": "0.65 eV"}, "hole barrier": {"bar": "missed, with an error in a change of substrate of 0.80 eV, against a bar of 0.40 and 1.71 for predicting no change", "least_change_taken_as_resolved": "0.8 eV"}}, "failed": {"a barrier's change between two metals on one substrate": "an error of 0.44 eV, against a bar of 0.40 and 0.38 for predicting no change", "work of separation": "an error in a change of 1.04 J/m², against a bar of 0.45 and 0.54 for predicting no change"}}, "known_limit": "Against measurements of liquid metals on crystals with a gap, this method's works of separation did worse than predicting no change. They are those of ideal, clean faces, and can be many times the measured ones, above all on diamond, SiC and nitrides.", "warnings": ["Nothing tests how far the two crystals would react in time, or whether this interface could be grown. Other faces, endings or oxygen contents can give very different values."], "substrate": {"formula": "CaHI", "space_group": "P4/nmm", "lattice_lengths_A": [4.012, 4.012, 8.758], "face": "(001)", "cells_in_the_ending": 1, "outer_planes_before_relaxing": "I, Ca at 1.6 Å, H₂ at 2.8 Å", "on_the_relaxed_bare_face": "each element's outermost atom lies at a depth of 0.0 Å for I, 1.6 Å for Ca and 2.8 Å for H", "hse06_gap_eV": 3.91, "r2scan_rvv10_gap_without_spin_orbit_coupling_eV": 3.6, "spin_orbit_coupling_included": true, "bare_ionisation_energy_eV": 6.61, "bare_electron_affinity_eV": 2.7}, "film": {"formula": "TiTc", "space_group": "Pm-3m", "lattice_lengths_A": [3.088, 3.088, 3.088], "face": "(110)", "cells_in_the_ending": 1, "outer_planes_before_relaxing": "TiTc, TiTc at 2.2 Å", "on_the_relaxed_bare_face": "each element's outermost atom lies at a depth of 0.0 Å for Tc and 0.1 Å for Ti", "note": "The lattice lengths are the unstrained crystal's, and the bare levels the strained film's.", "bare_work_function_eV": 4.64}, "fit": "6 cells of TiTc(110) on 5 of CaHI(001), with [001] along [120], in 80.5 Å² and 162 atoms; the film is strained by +2.7% and −3.2% in the plane and −0.1% along its normal", "values": {"electron_barrier_eV": 0.73, "hole_barrier_eV": 3.18, "work_of_separation_J_per_m2": 0.52, "shortest_distance_across_A": 2.75, "interface_dipole_eV": 1.21}, "standard_errors": {}, "definitions": {"electron_barrier_eV": "The substrate's conduction edge less the Fermi level.", "hole_barrier_eV": "The Fermi level less the substrate's valence edge.", "work_of_separation_J_per_m2": "The energy to part the interface into two relaxed slabs, with the film still strained.", "shortest_distance_across_A": "The shortest distance between an atom of the substrate and one of the film.", "interface_dipole_eV": "How far joining raises the film's levels against the substrate's, from where a common vacuum level puts them."}, "search": ["the learned potential PET-MAD, with D3's dispersion, relaxed 32 placings, and has a work of separation of 0.63 J/m² for this one", "CaHI ends, before relaxing and in one cell of its face, in I, Ca at 1.6 Å, H₂ at 2.8 Å", "TiTc ends, before relaxing and in one cell of its face, in TiTc, TiTc at 2.2 Å"], "other_endings": [], "bonding": "shortest distance across 2.75 Å (Tc–I, the film's atom first); contacts within 1.17 times their covalent radii and 0.7 Å of both atoms' shortest: Tc–I 7.5 per nm² at 2.75–3.29 Å, Ti–I 7.5 per nm² at 2.94–3.41 Å", "structure": {"cell_A": [[4.012, 8.023, 0.0], [-8.023, 4.012, 0.0], [0.0, 0.0, 50.4]], "symbols": "I Ca H H Ca I I Ca H H Ca I I Ca H H Ca I I Ca H H Ca I I Ca H H Ca I I Ca H H Ca I I Ca H H Ca I I Ca H H Ca I I Ca H H Ca I I Ca H H Ca I I Ca H H Ca I I Ca H H Ca I I Ca H H Ca I I Ca H H Ca I I Ca H H Ca I Ti Tc Ti Tc Ti Tc Ti Tc Ti Tc Ti Tc Ti Tc Ti Tc Ti Tc Ti Tc Ti Tc Ti Tc Ti Tc Ti Tc Ti Tc Ti Tc Ti Tc Ti Tc Ti Tc Ti Tc Ti Tc Ti Tc Ti Tc Ti Tc Ti Tc Ti Tc Ti Tc Ti Tc Ti Tc Ti Tc Ti Tc Ti Tc Ti Tc Ti Tc Ti Tc Ti Tc", "substrate_atoms": 90, "positions_from_the_learned_potential_A": [[-2.0, 4.01, 7.05], [-4.01, 6.02, 8.64], [-4.01, 4.01, 9.85], [-2.01, 6.02, 9.85], [-2.01, 4.01, 11.06], [-4.01, 6.02, 12.64], [-2.01, 4.01, 15.82], [-4.01, 6.02, 17.39], [-4.01, 4.01, 18.61], [-2.01, 6.02, 18.61], [-2.01, 4.01, 19.82], [-4.01, 6.02, 21.39], [-2.01, 4.01, 24.58], [-4.01, 6.02, 26.07], [-4.02, 4.0, 27.31], [-1.98, 6.03, 27.32], [-2.0, 4.02, 28.42], [-4.01, 6.02, 29.86], [-2.0, 8.02, 7.05], [-4.01, 10.03, 8.64], [-4.01, 8.02, 9.85], [-2.01, 10.03, 9.85], [-2.01, 8.02, 11.06], [-4.01, 10.03, 12.64], [-2.01, 8.02, 15.82], [-4.01, 10.03, 17.39], [-4.01, 8.02, 18.61], [-2.01, 10.03, 18.61], [-2.01, 8.02, 19.82], [-4.01, 10.03, 21.39], [-2.01, 8.02, 24.58], [-4.02, 10.04, 26.1], [-4.01, 8.03, 27.31], [-2.01, 10.03, 27.35], [-1.98, 8.02, 28.48], [-3.99, 9.84, 30.09], [-6.01, 4.01, 7.05], [0.0, 2.0, 8.64], [-8.02, 4.01, 9.85], [-6.02, 6.02, 9.85], [-6.02, 4.01, 11.06], [-0.0, 2.01, 12.64], [-6.02, 4.01, 15.82], [-0.0, 2.01, 17.39], [0.0, 0.0, 18.61], [-6.02, 6.02, 18.61], [-6.02, 4.01, 19.82], [-0.0, 2.01, 21.39], [-6.02, 4.01, 24.58], [-0.02, 1.98, 26.08], [3.97, 8.01, 27.4], [-6.06, 6.01, 27.31], [-6.04, 4.02, 28.47], [0.01, 2.03, 30.11], [-6.01, 8.02, 7.05], [0.0, 6.02, 8.64], [0.0, 4.01, 9.85], [2.0, 6.02, 9.85], [2.01, 4.01, 11.06], [-0.0, 6.02, 12.64], [2.01, 4.01, 15.82], [-0.0, 6.02, 17.39], [-0.0, 4.01, 18.61], [2.01, 6.02, 18.61], [2.01, 4.01, 19.82], [-0.0, 6.02, 21.39], [2.01, 4.01, 24.58], [0.01, 6.04, 26.08], [-0.0, 4.01, 27.33], [2.0, 6.04, 27.39], [2.0, 4.0, 28.41], [-0.01, 5.97, 30.12], [2.01, 8.02, 7.05], [0.0, 10.03, 8.64], [0.0, 8.02, 9.85], [-2.01, 2.01, 9.85], [2.01, 8.02, 11.06], [-4.01, 2.01, 12.64], [2.01, 8.02, 15.82], [-4.01, 2.01, 17.39], [-0.0, 8.02, 18.61], [-2.01, 2.01, 18.61], [2.01, 8.02, 19.82], [-4.01, 2.01, 21.39], [2.01, 8.02, 24.58], [0.0, 10.02, 26.1], [0.03, 8.03, 27.41], [-2.01, 1.98, 27.39], [2.0, 8.02, 28.65], [-4.05, 2.2, 30.08], [-2.03, 10.04, 43.29], [-4.71, 9.7, 43.35], [-4.04, 11.05, 41.2], [-2.7, 8.7, 41.22], [-2.03, 10.04, 39.04], [-4.71, 9.71, 39.05], [-4.04, 11.05, 36.89], [-2.7, 8.71, 36.89], [-2.04, 10.04, 34.73], [-4.73, 9.72, 34.7], [-4.1, 11.09, 32.67], [-2.7, 8.75, 32.56], [1.98, 8.03, 43.29], [-0.7, 7.7, 43.35], [-0.03, 9.04, 41.2], [1.31, 6.7, 41.22], [1.98, 8.03, 39.04], [-0.69, 7.7, 39.05], [-0.03, 9.04, 36.89], [1.3, 6.69, 36.88], [1.98, 8.04, 34.76], [-0.71, 7.7, 34.7], [0.03, 8.99, 32.67], [1.28, 6.7, 32.55], [-3.37, 7.36, 43.29], [-6.04, 7.03, 43.35], [-5.38, 8.37, 41.2], [-4.04, 6.03, 41.22], [-3.37, 7.37, 39.04], [-6.04, 7.03, 39.05], [-5.39, 8.37, 36.88], [-4.04, 6.03, 36.88], [-3.38, 7.39, 34.75], [-6.04, 7.03, 34.68], [-5.34, 8.34, 32.65], [-4.04, 6.04, 32.52], [0.64, 5.36, 43.29], [-2.03, 5.02, 43.35], [-1.37, 6.37, 41.2], [-0.03, 4.02, 41.22], [0.64, 5.36, 39.04], [-2.03, 5.03, 39.05], [-1.37, 6.36, 36.88], [-0.03, 4.02, 36.86], [0.62, 5.36, 34.68], [-2.04, 5.03, 34.68], [-1.48, 6.44, 32.64], [-0.02, 4.03, 32.4], [-4.71, 4.69, 43.29], [-7.38, 4.36, 43.35], [-6.71, 5.7, 41.2], [-5.38, 3.36, 41.22], [-4.71, 4.69, 39.04], [-7.38, 4.36, 39.05], [-6.71, 5.7, 36.88], [-5.37, 3.35, 36.89], [-4.7, 4.68, 34.75], [-7.38, 4.36, 34.7], [-6.59, 5.63, 32.65], [-5.38, 3.32, 32.56], [-0.7, 2.68, 43.29], [-3.37, 2.35, 43.35], [-2.7, 3.69, 41.2], [-1.36, 1.35, 41.22], [-0.7, 2.69, 39.04], [-3.37, 2.35, 39.05], [-2.7, 3.69, 36.88], [-1.36, 1.35, 36.89], [-0.68, 2.69, 34.68], [-3.35, 2.34, 34.7], [-2.74, 3.72, 32.66], [-1.33, 1.36, 32.56]], "relaxed_positions_A": [[-2.0, 4.01, 7.05], [-4.01, 6.02, 8.64], [-4.01, 4.01, 9.85], [-2.01, 6.02, 9.85], [-2.01, 4.01, 11.06], [-4.01, 6.02, 12.64], [-2.01, 4.01, 15.82], [-4.01, 6.02, 17.39], [-4.01, 4.01, 18.61], [-2.01, 6.02, 18.61], [-2.01, 4.01, 19.82], [-4.01, 6.02, 21.39], [-2.01, 4.01, 24.58], [-4.01, 6.02, 26.13], [-4.01, 4.0, 27.31], [-1.97, 6.02, 27.31], [-1.99, 4.02, 28.48], [-4.01, 6.01, 29.9], [-2.0, 8.02, 7.05], [-4.01, 10.03, 8.64], [-4.01, 8.02, 9.85], [-2.01, 10.03, 9.85], [-2.01, 8.02, 11.06], [-4.01, 10.03, 12.64], [-2.01, 8.02, 15.82], [-4.01, 10.03, 17.39], [-4.01, 8.02, 18.61], [-2.01, 10.03, 18.61], [-2.01, 8.02, 19.82], [-4.01, 10.03, 21.39], [-2.01, 8.02, 24.58], [-4.01, 10.02, 26.11], [-4.01, 8.03, 27.32], [-2.01, 10.02, 27.33], [-1.98, 8.02, 28.51], [-3.96, 9.87, 30.11], [-6.01, 4.01, 7.05], [0.0, 2.0, 8.64], [-8.02, 4.01, 9.85], [-6.02, 6.02, 9.85], [-6.02, 4.01, 11.06], [0.0, 2.01, 12.64], [-6.02, 4.01, 15.82], [0.0, 2.01, 17.39], [0.0, 0.0, 18.61], [-6.02, 6.02, 18.61], [-6.02, 4.01, 19.82], [0.0, 2.01, 21.39], [-6.02, 4.01, 24.58], [-0.02, 1.99, 26.12], [3.99, 7.99, 27.35], [-6.05, 6.01, 27.31], [-6.05, 4.01, 28.5], [-0.05, 1.98, 30.05], [-6.01, 8.02, 7.05], [0.0, 6.02, 8.64], [0.0, 4.01, 9.85], [2.0, 6.02, 9.85], [2.01, 4.01, 11.06], [0.0, 6.02, 12.64], [2.01, 4.01, 15.82], [0.0, 6.02, 17.39], [0.0, 4.01, 18.61], [2.01, 6.02, 18.61], [2.01, 4.01, 19.82], [0.0, 6.02, 21.39], [2.01, 4.01, 24.58], [0.02, 6.03, 26.12], [0.0, 4.01, 27.32], [2.02, 6.02, 27.36], [1.99, 3.99, 28.49], [0.04, 6.02, 30.07], [2.01, 8.02, 7.05], [0.0, 10.03, 8.64], [0.0, 8.02, 9.85], [-2.01, 2.01, 9.85], [2.01, 8.02, 11.06], [-4.01, 2.01, 12.64], [2.01, 8.02, 15.82], [-4.01, 2.01, 17.39], [0.0, 8.02, 18.61], [-2.01, 2.01, 18.61], [2.01, 8.02, 19.82], [-4.01, 2.01, 21.39], [2.01, 8.02, 24.58], [0.0, 10.03, 26.12], [0.02, 8.04, 27.36], [-2.02, 1.99, 27.35], [2.0, 8.01, 28.59], [-4.06, 2.15, 30.09], [-2.03, 10.05, 43.44], [-4.71, 9.72, 43.5], [-4.04, 11.06, 41.35], [-2.7, 8.72, 41.37], [-2.03, 10.06, 39.19], [-4.71, 9.72, 39.2], [-4.04, 11.06, 37.05], [-2.7, 8.72, 37.03], [-2.03, 10.05, 34.86], [-4.71, 9.74, 34.85], [-4.06, 11.09, 32.79], [-2.67, 8.72, 32.7], [1.98, 8.05, 43.44], [-0.7, 7.71, 43.5], [-0.03, 9.05, 41.35], [1.31, 6.71, 41.37], [1.98, 8.05, 39.19], [-0.7, 7.72, 39.2], [-0.03, 9.05, 37.05], [1.31, 6.71, 37.03], [1.98, 8.05, 34.87], [-0.7, 7.7, 34.85], [-0.0, 9.02, 32.79], [1.29, 6.69, 32.67], [-3.37, 7.38, 43.44], [-6.05, 7.05, 43.5], [-5.38, 8.39, 41.35], [-4.04, 6.05, 41.37], [-3.37, 7.38, 39.19], [-6.04, 7.05, 39.2], [-5.37, 8.38, 37.05], [-4.04, 6.04, 37.03], [-3.36, 7.38, 34.88], [-6.03, 7.05, 34.85], [-5.34, 8.38, 32.82], [-4.05, 6.05, 32.64], [0.64, 5.37, 43.44], [-2.03, 5.04, 43.5], [-1.37, 6.38, 41.35], [-0.03, 4.04, 41.37], [0.64, 5.37, 39.19], [-2.03, 5.04, 39.2], [-1.36, 6.38, 37.05], [-0.03, 4.04, 37.03], [0.63, 5.37, 34.86], [-2.05, 5.04, 34.85], [-1.4, 6.38, 32.78], [-0.02, 4.05, 32.71], [-4.71, 4.7, 43.44], [-7.38, 4.37, 43.5], [-6.72, 5.71, 41.35], [-5.38, 3.37, 41.37], [-4.71, 4.71, 39.19], [-7.38, 4.37, 39.2], [-6.71, 5.71, 37.05], [-5.38, 3.37, 37.03], [-4.72, 4.7, 34.88], [-7.38, 4.39, 34.85], [-6.69, 5.72, 32.78], [-5.4, 3.37, 32.71], [-0.7, 2.7, 43.44], [-3.37, 2.36, 43.5], [-2.7, 3.71, 41.35], [-1.37, 1.36, 41.37], [-0.7, 2.7, 39.19], [-3.37, 2.37, 39.2], [-2.7, 3.7, 37.05], [-1.36, 1.36, 37.03], [-0.69, 2.71, 34.86], [-3.36, 2.35, 34.85], [-2.74, 3.71, 32.82], [-1.34, 1.39, 32.67]], "largest_force_eV_per_A": 0.078}, "run_times": ["structure search with the learned potential PET-MAD and D3 (162 atoms): 148 s on 16 vCPUs (Intel Xeon).", "r²SCAN+rVV10 potentials and edges of a bulk crystal in our DFT code (6 atoms): 4 s on 16 vCPUs (AMD EPYC).", "HSE06 band edges of a bulk crystal in our DFT code (6 atoms): 10 s on 16 vCPUs (AMD EPYC).", "r²SCAN+rVV10 relaxation of a slab in our DFT code, 3 runs (72 to 162 atoms): 71 to 1,722 s each on 16 vCPUs (Intel Xeon).", "r²SCAN+rVV10 single point of a slab in our DFT code (162 atoms): 493 s on 60 vCPUs (Intel Xeon).", "r²SCAN+rVV10 single point of a slab in our DFT code, 2 runs (72 to 90 atoms): 156 to 187 s each on 16 vCPUs (Intel Xeon)."]}